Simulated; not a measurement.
{"material": "Ia-3 In₂O₃(110) on R-3 MgTiO₃(10-14)", "family": "junctions of semiconductors and insulators", "design": {"substrate": "MgTiO3", "film": "In2O3", "fit": 1}, "method": "One abrupt interface between two stoichiometric slabs in vacuum, at 0 K, with the film strained to the substrate. Indices are on the axes of each space group's standard setting. Each crystal was relaxed beforehand in r²SCAN+rVV10 in VASP. The learned potential PET-MAD ranked its faces and endings, and with D3 chose the arrangement, and but for magnetic metals and some other magnets set the film's thinning and inner displacements and each slab's far face, which DFT holds as they are. r²SCAN+rVV10 in our DFT code (PAW, 480 eV, dipole correction) relaxed up to 6 Å on each side of the interface, and the same atoms of each slab alone, for up to three pairs of endings. The values are those of the pair with the highest work of separation less the cost of its two cuts, which is the potential's less what the bare slabs gain in DFT. Band edges are those of the unstrained bulk crystals in HSE06, plus any spin–orbit shift from r²SCAN in VASP, lined up by the atoms' potentials in each slab's middle, and followed to the interface along any field there.", "check_against_measurements": {"summary": "The valence offsets were compared with published measurements on 103 pairs, whatever face was measured, and the conduction offsets on 40, many of them derived from measured gaps. They were 0.91 and 0.93 eV off (root mean square). Half of the valence offsets were within 0.38 eV, but 19 missed by over 1 eV, and the worst by 3.9 eV. Sorted afterwards, those with a face that is said to be made neutral by a partly filled plane, or with a warning of a field, did no better than predicting no change, and those with a gap of over 6 eV were about 1.2 eV off. The work and the dipole are unchecked. About a fifth of the library was added after this comparison: most of its magnets, ordered alloys and semimetals, every crystal of over 24 atoms, and those with Pr, Nd or a noble gas.", "properties": {"valence offset": {"bar": "missed, with a mean error in a change of 0.92 eV, against a bar of 0.35 and 1.76 for predicting no change", "least_change_taken_as_resolved": "0.95 eV"}, "conduction offset": {"bar": "missed, with a mean error in a change of 0.70 eV, against a bar of 0.35 and 1.42 for predicting no change", "least_change_taken_as_resolved": "0.95 eV"}}}, "known_limit": "Our DFT code often warns that a k-mesh, which is shifted off Γ, lacks the crystal's symmetry. For 107 bulk crystals with that warning, the HSE06 gaps were within 0.1 eV of VASP's. Its effect on the slabs is untested.", "warnings": ["Only those faces of In₂O₃ that have small cells were tried, so it may have one of lower energy.", "Nothing tests how far the two crystals would react in time, or whether this interface could be grown. Other faces, endings or oxygen contents can give very different values."], "caution": "Some of these results are doubtful; see the notes after them.", "substrate": {"formula": "MgTiO3", "space_group": "R-3", "lattice_lengths_A": [5.045, 5.045, 13.805], "face": "(10-14)", "cells_in_the_ending": 1, "outer_planes_before_relaxing": "O, O₂ at 0.7 Å, MgTi at 1.1 Å, MgTi at 1.5 Å (the cut goes through a plane of O₂, and leaves it partly filled, with O)", "on_the_relaxed_bare_face": "each element's outermost atom lies at a depth of 0.0 Å for O, 1.0 Å for Ti and 1.1 Å for Mg", "hse06_gap_eV": 5.27, "r2scan_rvv10_gap_without_spin_orbit_coupling_eV": 4.02, "spin_orbit_coupling_included": false, "bare_ionisation_energy_eV": 8.41, "bare_electron_affinity_eV": 3.14}, "film": {"formula": "In2O3", "space_group": "Ia-3", "lattice_lengths_A": [10.15, 10.15, 10.15], "face": "(110)", "cells_in_the_ending": 1, "outer_planes_before_relaxing": "In₃O₃, InO₃ at 0.4 Å, InO₃ at 1.8 Å, In₃O₂ at 2.1 Å", "on_the_relaxed_bare_face": "each element's outermost atom lies at a depth of 0.0 Å for O and 0.3 Å for In", "note": "The lattice lengths are the unstrained crystal's, and the bare levels the strained film's.", "hse06_gap_eV": 2.6, "r2scan_rvv10_gap_without_spin_orbit_coupling_eV": 1.61, "spin_orbit_coupling_included": true, "bare_ionisation_energy_eV": 7.06, "bare_electron_affinity_eV": 4.46}, "fit": "1 cell of In₂O₃(110) on 2 of MgTiO₃(10-14), with [1-11] along [3-2-1-1], in 74.9 Å² and 260 atoms; the film is strained by +3.4% and −0.6% in the plane and −1.2% along its normal", "values": {"valence_offset_eV": 0.77, "conduction_offset_eV": -1.89, "work_of_separation_J_per_m2": 1.56, "shortest_distance_across_A": 1.91, "interface_dipole_eV": -0.58, "alignment": "straddling (type I), with the lower conduction edge in In₂O₃ and the higher valence edge in In₂O₃"}, "standard_errors": {}, "definitions": {"valence_offset_eV": "The film's valence edge less the substrate's.", "conduction_offset_eV": "The film's conduction edge less the substrate's.", "work_of_separation_J_per_m2": "The energy to part the interface into two relaxed slabs, with the film still strained.", "shortest_distance_across_A": "The shortest distance between an atom of the substrate and one of the film.", "interface_dipole_eV": "How far joining raises the film's levels against the substrate's, from where a common vacuum level puts them."}, "search": ["the learned potential PET-MAD, with D3's dispersion, relaxed 64 placings of 2 pairs of endings, and has a work of separation of 1.59 J/m² for this one", "MgTiO₃ ends, before relaxing and in one cell of its face, in O, O₂ at 0.7 Å, MgTi at 1.1 Å, MgTi at 1.5 Å (the cut goes through a plane of O₂, and leaves it partly filled, with O)", "In₂O₃ ends, before relaxing and in one cell of its face, in In₃O₃, InO₃ at 0.4 Å, InO₃ at 1.8 Å, In₃O₂ at 2.1 Å"], "other_endings": ["in the same DFT with In₂O₃ ending in InO₃, In₃O₂ at 0.4 Å, O at 0.6 Å, In₃O₃ at 2.0 Å, which ranks 0.06 J/m² behind: valence offset +0.91 eV, conduction offset −1.75 eV, dipole −0.39 eV and work of separation 1.50 J/m², with a bare ionisation energy of 7.10 eV for In₂O₃ and O–Ti nearest across (its joined cell's furthest atom, of O, moved 0.36 Å)"], "bonding": "shortest distance across 1.91 Å (O–Ti, the film's atom first); contacts within 1.17 times their covalent radii and 0.7 Å of both atoms' shortest: O–Ti 2.7 per nm² at 1.91–2.43 Å, In–O 5.3 per nm² at 2.03–2.20 Å, O–Mg 2.7 per nm² at 2.08–2.39 Å", "structure": {"cell_A": [[5.045, 7.423, 0.0], [-5.045, 7.423, 0.0], [0.0, 0.0, 53.76]], "symbols": "O O O Mg Ti Ti Mg O O O O O O Mg Ti Ti Mg O O O O O O Mg Ti Ti Mg O O O O O O Mg Ti Ti Mg O O O O O O Mg Ti Ti Mg O O O O O O Mg Ti Ti Mg O O O O O O Mg Ti Ti Mg O O O O O O Mg Ti Ti Mg O O O O O O Mg Ti Ti Mg O O O O O O Mg Ti Ti Mg O O O O O O Mg Ti Ti Mg O O O O O O Mg Ti Ti Mg O O O O O O Mg Ti Ti Mg O O O O O O Mg Ti Ti Mg O O O O O In O In In O In O O In O O O In In O O O In O O In O In In O In O O In O O O In In O O O In O O In O In In O In O O In O O O In In O O O In O O In O In In O In O O In O O O In In O O O In O O In O In In O In O O In O O O In In O O O In O O In O In In O In O O In O O O In In O O O In", "substrate_atoms": 140, "positions_from_the_learned_potential_A": [[-3.53, 7.56, 6.94], [0.62, 4.9, 7.62], [-0.81, 8.6, 7.59], [0.09, 2.91, 8.06], [0.16, 14.09, 7.92], [-2.44, 8.15, 8.24], [2.42, 4.56, 8.5], [3.39, 6.3, 8.56], [-3.11, 9.95, 8.61], [1.0, 7.2, 9.44], [-0.99, 11.06, 9.58], [-1.81, 8.38, 10.32], [1.68, 4.57, 10.39], [2.54, 6.42, 10.63], [-2.5, 10.05, 10.63], [0.0, 4.19, 11.08], [0.01, 7.88, 11.08], [0.85, 2.29, 11.34], [-0.7, 13.31, 11.4], [-1.53, 10.65, 12.12], [1.54, 7.03, 12.3], [0.7, 4.38, 13.03], [-0.84, 7.97, 13.05], [0.0, 2.38, 13.35], [-0.0, 13.5, 13.36], [-2.52, 7.6, 13.78], [2.52, 3.89, 13.79], [3.36, 5.71, 14.09], [-3.22, 9.31, 14.1], [0.98, 6.66, 14.84], [-0.98, 10.45, 15.01], [-1.83, 7.81, 15.74], [1.68, 3.98, 15.75], [2.52, 5.8, 16.06], [-2.52, 9.51, 16.06], [0.0, 3.61, 16.49], [-0.0, 14.74, 16.49], [0.84, 1.72, 16.8], [-0.7, 12.74, 16.81], [-1.54, 10.09, 17.54], [1.54, 6.46, 17.71], [0.7, 3.81, 18.45], [4.2, 7.4, 18.46], [0.0, 1.81, 18.76], [-0.0, 12.94, 18.77], [2.52, 7.04, 19.19], [-2.52, 10.74, 19.2], [3.36, 5.15, 19.5], [-3.22, 8.74, 19.52], [1.0, 6.09, 20.23], [-1.0, 9.86, 20.43], [3.23, 7.24, 21.16], [1.69, 3.41, 21.17], [2.51, 5.26, 21.48], [-2.51, 8.92, 21.49], [0.03, 3.03, 21.89], [0.01, 14.16, 21.88], [-4.22, 8.57, 22.16], [-0.7, 12.16, 22.15], [-1.56, 9.47, 22.99], [1.54, 5.97, 23.14], [0.67, 3.19, 23.84], [4.13, 6.86, 24.01], [0.05, 1.19, 24.06], [-0.03, 12.41, 24.08], [2.46, 6.32, 24.71], [-2.54, 10.16, 24.65], [-1.74, 12.0, 24.81], [-3.27, 8.24, 24.98], [0.85, 5.43, 25.53], [1.51, 7.56, 6.94], [0.62, 12.32, 7.62], [4.23, 8.6, 7.59], [0.09, 10.33, 8.06], [0.16, 6.67, 7.92], [2.6, 8.15, 8.24], [-2.63, 4.56, 8.5], [-1.66, 6.3, 8.56], [1.93, 9.95, 8.61], [-4.04, 7.2, 9.44], [-0.99, 3.64, 9.58], [3.24, 8.38, 10.32], [1.68, 11.99, 10.39], [-2.5, 6.42, 10.63], [2.54, 10.05, 10.63], [0.0, 11.61, 11.08], [0.01, 0.45, 11.08], [0.85, 9.71, 11.34], [-0.7, 5.88, 11.4], [-1.53, 3.23, 12.12], [-3.51, 7.03, 12.3], [0.7, 11.8, 13.03], [4.2, 7.97, 13.05], [0.0, 9.8, 13.35], [-0.0, 6.08, 13.36], [2.52, 7.6, 13.78], [-2.52, 3.89, 13.79], [-1.68, 5.71, 14.09], [1.83, 9.31, 14.1], [-4.06, 6.66, 14.84], [-0.98, 3.03, 15.01], [3.22, 7.81, 15.74], [1.68, 11.4, 15.75], [-2.52, 5.8, 16.06], [2.52, 9.51, 16.06], [0.0, 11.03, 16.49], [-0.0, 7.31, 16.49], [0.84, 9.14, 16.8], [-0.7, 5.31, 16.81], [-1.54, 2.67, 17.54], [-3.51, 6.46, 17.71], [0.7, 11.23, 18.45], [-0.84, 7.4, 18.46], [0.0, 9.23, 18.76], [-0.0, 5.51, 18.77], [-2.52, 7.04, 19.19], [2.52, 10.74, 19.2], [-1.68, 5.15, 19.5], [1.83, 8.74, 19.52], [-4.05, 6.09, 20.23], [-1.0, 2.44, 20.44], [-1.83, 7.23, 21.14], [1.68, 10.83, 21.19], [-2.56, 5.26, 21.54], [2.55, 8.94, 21.52], [0.01, 10.46, 21.9], [-0.01, 6.72, 21.87], [0.83, 8.55, 22.15], [-0.67, 4.74, 22.14], [3.46, 9.5, 23.03], [-3.59, 5.93, 23.14], [0.58, 10.58, 23.88], [-0.9, 6.83, 23.91], [0.09, 8.55, 24.0], [-0.12, 4.92, 24.1], [-2.49, 6.44, 24.88], [2.35, 10.26, 24.83], [-1.72, 4.54, 24.77], [1.75, 8.18, 25.07], [1.0, 12.75, 25.49], [0.06, 1.09, 46.82], [0.06, 4.54, 46.75], [-1.34, 6.14, 46.51], [-0.63, 12.18, 46.54], [-1.2, 10.19, 46.4], [-1.25, 2.77, 46.4], [-1.94, 8.2, 46.54], [3.86, 6.84, 46.25], [2.45, 8.48, 46.3], [-2.63, 4.5, 46.33], [-3.73, 8.59, 45.09], [0.27, 9.96, 44.9], [-0.21, 6.58, 44.83], [-2.59, 10.48, 44.85], [0.98, 4.64, 44.78], [0.92, 12.07, 44.85], [2.49, 6.17, 44.64], [-0.21, 2.73, 44.54], [0.28, 14.15, 44.63], [1.34, 8.1, 44.54], [-2.55, 4.77, 43.34], [-2.62, 8.19, 43.27], [-1.18, 9.94, 43.19], [2.91, 8.49, 43.04], [-1.21, 6.5, 42.95], [3.84, 6.48, 42.98], [-0.28, 11.9, 42.95], [-1.25, 3.05, 42.75], [0.18, 4.81, 42.73], [0.12, 8.26, 42.68], [1.31, 12.32, 41.45], [2.38, 6.22, 41.37], [-2.19, 10.26, 41.38], [0.11, 14.25, 41.31], [-3.42, 8.35, 41.23], [1.66, 8.35, 41.23], [0.12, 2.46, 41.14], [-2.19, 6.44, 41.07], [2.38, 10.47, 41.08], [1.31, 4.38, 41.0], [0.1, 8.48, 39.77], [0.18, 11.91, 39.7], [3.8, 6.24, 39.68], [-0.28, 4.79, 39.51], [-1.22, 2.78, 39.45], [-1.22, 10.21, 39.45], [2.89, 8.2, 39.39], [-1.19, 6.75, 39.22], [-2.63, 8.51, 39.2], [2.5, 4.52, 39.14], [1.29, 8.61, 37.91], [0.22, 2.52, 37.83], [-0.25, 13.97, 37.84], [2.48, 10.53, 37.77], [0.98, 12.07, 37.68], [0.94, 4.64, 37.68], [-2.55, 6.17, 37.59], [-0.25, 10.15, 37.52], [0.22, 6.77, 37.53], [-3.75, 8.09, 37.45], [2.5, 4.76, 36.22], [2.42, 8.19, 36.16], [-1.2, 2.53, 36.14], [-2.16, 8.5, 35.97], [3.82, 6.5, 35.91], [-1.22, 6.49, 35.91], [-0.28, 4.49, 35.85], [-1.25, 10.46, 35.68], [0.18, 12.22, 35.65], [0.1, 0.81, 35.59], [1.31, 4.9, 34.36], [-2.66, 6.22, 34.28], [2.86, 10.26, 34.29], [0.11, 6.82, 34.22], [1.62, 8.35, 34.13], [-3.38, 8.35, 34.13], [0.12, 9.88, 34.04], [2.86, 6.44, 33.97], [-2.67, 10.47, 33.99], [1.31, 11.8, 33.9], [0.1, 1.05, 32.67], [0.18, 4.48, 32.61], [-1.25, 6.24, 32.59], [-0.28, 12.21, 32.42], [-1.22, 10.21, 32.36], [-1.22, 2.78, 32.36], [-2.16, 8.2, 32.3], [3.85, 6.75, 32.13], [2.42, 8.51, 32.11], [-2.55, 4.52, 32.04], [-3.75, 8.62, 30.83], [0.22, 9.92, 30.72], [-0.26, 6.57, 30.74], [-2.55, 10.54, 30.65], [0.98, 4.64, 30.63], [0.94, 12.05, 30.62], [2.49, 6.18, 30.48], [-0.26, 2.74, 30.41], [0.26, 14.16, 30.52], [1.28, 8.08, 30.4], [-2.5, 4.76, 29.11], [-2.52, 8.22, 29.11], [-1.18, 9.92, 28.99], [2.9, 8.53, 28.94], [-1.2, 6.51, 28.74], [3.86, 6.54, 28.85], [-0.36, 11.86, 28.81], [-1.23, 3.04, 28.5], [0.23, 4.87, 28.63], [0.11, 8.21, 28.44], [1.24, 12.3, 27.46], [2.61, 6.29, 27.08], [-2.13, 10.16, 26.94], [-4.63, 6.82, 27.61], [-3.47, 8.42, 27.16], [1.74, 8.27, 27.17], [0.17, 2.59, 27.0], [-2.0, 6.58, 26.68], [2.11, 10.38, 26.88], [1.56, 4.35, 27.15]], "relaxed_positions_A": [[-3.53, 7.56, 6.94], [0.62, 4.9, 7.62], [-0.81, 8.6, 7.59], [0.09, 2.91, 8.06], [0.16, 14.09, 7.92], [-2.44, 8.15, 8.24], [2.42, 4.56, 8.5], [3.39, 6.3, 8.56], [-3.11, 9.95, 8.61], [1.0, 7.2, 9.44], [-0.99, 11.06, 9.58], [-1.81, 8.38, 10.32], [1.68, 4.57, 10.39], [2.54, 6.42, 10.63], [-2.5, 10.05, 10.63], [0.0, 4.19, 11.08], [0.01, 7.88, 11.08], [0.85, 2.29, 11.34], [-0.7, 13.31, 11.4], [-1.53, 10.65, 12.12], [1.54, 7.03, 12.3], [0.7, 4.38, 13.03], [-0.84, 7.97, 13.05], [0.0, 2.38, 13.35], [0.0, 13.5, 13.36], [-2.52, 7.6, 13.78], [2.52, 3.89, 13.79], [3.36, 5.71, 14.09], [-3.22, 9.31, 14.1], [0.98, 6.66, 14.84], [-0.98, 10.45, 15.01], [-1.83, 7.81, 15.74], [1.68, 3.98, 15.75], [2.52, 5.8, 16.06], [-2.52, 9.51, 16.06], [0.0, 3.61, 16.49], [0.0, 14.74, 16.49], [0.84, 1.72, 16.8], [-0.7, 12.74, 16.81], [-1.54, 10.09, 17.54], [1.54, 6.46, 17.71], [0.7, 3.81, 18.45], [4.2, 7.4, 18.46], [0.0, 1.81, 18.76], [0.0, 12.94, 18.77], [2.52, 7.04, 19.19], [-2.52, 10.74, 19.2], [3.36, 5.15, 19.5], [-3.22, 8.74, 19.52], [0.99, 6.09, 20.24], [-1.0, 9.87, 20.44], [3.23, 7.24, 21.17], [1.68, 3.41, 21.18], [2.52, 5.26, 21.48], [-2.51, 8.92, 21.49], [0.02, 3.04, 21.9], [0.01, 14.16, 21.88], [-4.22, 8.57, 22.17], [-0.7, 12.16, 22.17], [-1.56, 9.47, 22.99], [1.54, 5.97, 23.14], [0.67, 3.2, 23.86], [4.12, 6.86, 24.01], [0.05, 1.19, 24.07], [-0.04, 12.41, 24.1], [2.45, 6.33, 24.7], [-2.54, 10.17, 24.63], [-1.75, 12.01, 24.83], [-3.26, 8.25, 24.99], [0.85, 5.46, 25.55], [1.51, 7.56, 6.94], [0.62, 12.32, 7.62], [4.23, 8.6, 7.59], [0.09, 10.33, 8.06], [0.16, 6.67, 7.92], [2.6, 8.15, 8.24], [-2.63, 4.56, 8.5], [-1.66, 6.3, 8.56], [1.93, 9.95, 8.61], [-4.04, 7.2, 9.44], [-0.99, 3.64, 9.58], [3.24, 8.38, 10.32], [1.68, 11.99, 10.39], [-2.5, 6.42, 10.63], [2.54, 10.05, 10.63], [0.0, 11.61, 11.08], [0.01, 0.45, 11.08], [0.85, 9.71, 11.34], [-0.7, 5.88, 11.4], [-1.53, 3.23, 12.12], [-3.51, 7.03, 12.3], [0.7, 11.8, 13.03], [4.2, 7.97, 13.05], [0.0, 9.8, 13.35], [0.0, 6.08, 13.36], [2.52, 7.6, 13.78], [-2.52, 3.89, 13.79], [-1.68, 5.71, 14.09], [1.83, 9.31, 14.1], [-4.06, 6.66, 14.84], [-0.98, 3.03, 15.01], [3.22, 7.81, 15.74], [1.68, 11.4, 15.75], [-2.52, 5.8, 16.06], [2.52, 9.51, 16.06], [0.0, 11.03, 16.49], [0.0, 7.31, 16.49], [0.84, 9.14, 16.8], [-0.7, 5.31, 16.81], [-1.54, 2.67, 17.54], [-3.51, 6.46, 17.71], [0.7, 11.23, 18.45], [-0.84, 7.4, 18.46], [0.0, 9.23, 18.76], [0.0, 5.51, 18.77], [-2.52, 7.04, 19.19], [2.52, 10.74, 19.2], [-1.68, 5.15, 19.5], [1.83, 8.74, 19.52], [-4.06, 6.09, 20.24], [-0.99, 2.45, 20.45], [-1.83, 7.24, 21.15], [1.68, 10.83, 21.21], [-2.56, 5.26, 21.54], [2.55, 8.94, 21.53], [0.0, 10.46, 21.9], [-0.01, 6.72, 21.87], [0.83, 8.55, 22.16], [-0.68, 4.75, 22.16], [3.46, 9.5, 23.04], [-3.58, 5.94, 23.16], [0.57, 10.58, 23.9], [-0.9, 6.83, 23.92], [0.09, 8.55, 24.01], [-0.12, 4.92, 24.11], [-2.5, 6.45, 24.87], [2.34, 10.27, 24.83], [-1.72, 4.55, 24.79], [1.76, 8.19, 25.08], [0.99, 12.76, 25.5], [0.06, 1.1, 46.83], [0.06, 4.55, 46.76], [-1.33, 6.15, 46.52], [-0.63, 12.19, 46.55], [-1.2, 10.2, 46.41], [-1.25, 2.78, 46.41], [-1.94, 8.21, 46.55], [3.86, 6.85, 46.26], [2.45, 8.49, 46.31], [-2.62, 4.51, 46.35], [-3.73, 8.6, 45.1], [0.28, 9.97, 44.91], [-0.21, 6.59, 44.84], [-2.58, 10.49, 44.86], [0.98, 4.65, 44.79], [0.92, 12.08, 44.86], [2.49, 6.18, 44.65], [-0.21, 2.74, 44.55], [0.28, 14.16, 44.65], [1.35, 8.11, 44.55], [-2.55, 4.78, 43.35], [-2.62, 8.2, 43.28], [-1.18, 9.95, 43.21], [2.92, 8.5, 43.05], [-1.21, 6.51, 42.96], [3.84, 6.49, 43.0], [-0.28, 11.92, 42.97], [-1.24, 3.06, 42.76], [0.19, 4.82, 42.74], [0.12, 8.27, 42.69], [1.32, 12.33, 41.46], [2.39, 6.23, 41.39], [-2.18, 10.28, 41.4], [0.12, 14.26, 41.32], [-3.42, 8.36, 41.24], [1.67, 8.36, 41.24], [0.12, 2.47, 41.15], [-2.18, 6.46, 41.08], [2.38, 10.48, 41.09], [1.31, 4.39, 41.01], [0.11, 8.49, 39.78], [0.19, 11.92, 39.72], [3.8, 6.25, 39.69], [-0.28, 4.8, 39.52], [-1.22, 2.79, 39.46], [-1.22, 10.22, 39.46], [2.89, 8.21, 39.4], [-1.19, 6.76, 39.23], [-2.62, 8.52, 39.21], [2.5, 4.53, 39.15], [1.3, 8.62, 37.92], [0.23, 2.53, 37.84], [-0.25, 13.98, 37.85], [2.49, 10.54, 37.78], [0.98, 12.08, 37.69], [0.94, 4.65, 37.69], [-2.55, 6.18, 37.6], [-0.25, 10.16, 37.53], [0.22, 6.78, 37.54], [-3.75, 8.1, 37.46], [2.5, 4.77, 36.23], [2.42, 8.2, 36.17], [-1.19, 2.54, 36.15], [-2.16, 8.51, 35.98], [3.83, 6.51, 35.92], [-1.22, 6.51, 35.92], [-0.27, 4.5, 35.86], [-1.24, 10.47, 35.69], [0.19, 12.23, 35.67], [0.11, 0.82, 35.6], [1.32, 4.91, 34.37], [-2.66, 6.23, 34.29], [2.86, 10.28, 34.3], [0.12, 6.83, 34.23], [1.63, 8.36, 34.14], [-3.38, 8.36, 34.14], [0.12, 9.89, 34.05], [2.86, 6.46, 33.99], [-2.66, 10.48, 34.0], [1.31, 11.81, 33.92], [0.11, 1.06, 32.69], [0.19, 4.5, 32.62], [-1.24, 6.25, 32.6], [-0.28, 12.22, 32.43], [-1.22, 10.22, 32.37], [-1.22, 2.79, 32.37], [-2.15, 8.21, 32.31], [3.85, 6.76, 32.14], [2.42, 8.52, 32.12], [-2.54, 4.53, 32.06], [-3.74, 8.63, 30.83], [0.23, 9.93, 30.73], [-0.26, 6.58, 30.75], [-2.55, 10.55, 30.67], [0.98, 4.65, 30.64], [0.94, 12.06, 30.63], [2.49, 6.19, 30.51], [-0.25, 2.75, 30.42], [0.27, 14.17, 30.54], [1.28, 8.09, 30.41], [-2.49, 4.77, 29.13], [-2.51, 8.23, 29.13], [-1.17, 9.93, 29.01], [2.91, 8.55, 28.97], [-1.19, 6.52, 28.75], [3.87, 6.55, 28.86], [-0.34, 11.87, 28.83], [-1.22, 3.05, 28.51], [0.23, 4.88, 28.64], [0.12, 8.22, 28.45], [1.26, 12.32, 27.47], [2.6, 6.31, 27.12], [-2.11, 10.17, 26.98], [-4.64, 6.84, 27.62], [-3.46, 8.43, 27.18], [1.75, 8.29, 27.19], [0.19, 2.6, 27.03], [-2.03, 6.58, 26.71], [2.13, 10.39, 26.89], [1.57, 4.36, 27.15]], "largest_force_eV_per_A": 0.011}, "notes_on_the_results": {"warnings": ["MgTiO₃'s bare levels, and so the dipole, are those of its partly filled plane, and may be far from a real surface's. So may the line-up, where the crystals hardly bond."]}, "run_times": ["structure search with the learned potential PET-MAD and D3 (260 atoms): 970 s on 16 vCPUs (AMD EPYC).", "r²SCAN+rVV10 potentials and edges of a bulk crystal in our DFT code, 2 runs (10 to 40 atoms): 5 to 42 s each on 16 vCPUs (AMD EPYC, Intel Xeon).", "HSE06 band edges of a bulk crystal in our DFT code (10 atoms): 7 s on 16 vCPUs (AMD EPYC).", "HSE06 band edges of a bulk crystal in our DFT code (40 atoms): 15 s on 60 vCPUs (AMD EPYC).", "r²SCAN+rVV10 relaxation of a slab in our DFT code, 5 runs (120 to 260 atoms): 79 to 1,011 s each on 16 vCPUs (Intel Xeon).", "r²SCAN+rVV10 single point of a slab in our DFT code, 2 runs (260 atoms): 429 to 448 s each on 60 vCPUs (Intel Xeon).", "r²SCAN+rVV10 single point of a slab in our DFT code, 3 runs (120 to 140 atoms): 123 to 230 s each on 16 vCPUs (Intel Xeon)."]}